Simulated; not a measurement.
{"material": "P6₃/mmc BaAgP(10-12) on F-43m InAs(110)", "family": "junctions of semiconductors and insulators", "design": {"substrate": "InAs", "film": "BaAgP", "fit": 1}, "method": "One abrupt interface between two stoichiometric slabs in vacuum, at 0 K, with the film strained to the substrate. Indices are on the axes of each space group's standard setting. Each crystal was relaxed beforehand in r²SCAN+rVV10 in VASP. The learned potential PET-MAD ranked its faces and endings, and with D3 chose the arrangement, and but for magnetic metals and some other magnets set the film's thinning and inner displacements and each slab's far face, which DFT holds as they are. r²SCAN+rVV10 in our DFT code (PAW, 480 eV, dipole correction) relaxed up to 6 Å on each side of the interface, and the same atoms of each slab alone, for up to three pairs of endings. The values are those of the pair with the highest work of separation less the cost of its two cuts, which is the potential's less what the bare slabs gain in DFT. Band edges are those of the unstrained bulk crystals in HSE06, plus any spin–orbit shift from r²SCAN in VASP, lined up by the atoms' potentials in each slab's middle, and followed to the interface along any field there.", "check_against_measurements": {"summary": "The valence offsets were compared with published measurements on 103 pairs, whatever face was measured, and the conduction offsets on 40, many of them derived from measured gaps. They were 0.91 and 0.93 eV off (root mean square). Half of the valence offsets were within 0.38 eV, but 19 missed by over 1 eV, and the worst by 3.9 eV. Sorted afterwards, those with a face that is said to be made neutral by a partly filled plane, or with a warning of a field, did no better than predicting no change, and those with a gap of over 6 eV were about 1.2 eV off. The work and the dipole are unchecked. About a fifth of the library was added after this comparison: most of its magnets, ordered alloys and semimetals, every crystal of over 24 atoms, and those with Pr, Nd or a noble gas.", "properties": {"valence offset": {"bar": "missed, with a mean error in a change of 0.92 eV, against a bar of 0.35 and 1.76 for predicting no change", "least_change_taken_as_resolved": "0.95 eV"}, "conduction offset": {"bar": "missed, with a mean error in a change of 0.70 eV, against a bar of 0.35 and 1.42 for predicting no change", "least_change_taken_as_resolved": "0.95 eV"}}}, "known_limit": "Our DFT code often warns that a k-mesh, which is shifted off Γ, lacks the crystal's symmetry. For 107 bulk crystals with that warning, the HSE06 gaps were within 0.1 eV of VASP's. Its effect on the slabs is untested.", "warnings": ["Nothing tests how far the two crystals would react in time, or whether this interface could be grown. Other faces, endings or oxygen contents can give very different values."], "caution": "Some of these results are doubtful; see the notes after them.", "substrate": {"formula": "InAs", "space_group": "F-43m", "lattice_lengths_A": [6.088, 6.088, 6.088], "face": "(110)", "cells_in_the_ending": 1, "outer_planes_before_relaxing": "InAs, InAs at 2.2 Å", "on_the_relaxed_bare_face": "each element's outermost atom lies at a depth of 0.0 Å for As and 0.7 Å for In", "hse06_gap_eV": 0.29, "r2scan_rvv10_gap_without_spin_orbit_coupling_eV": 0.12, "spin_orbit_coupling_included": true, "bare_ionisation_energy_eV": 5.13, "bare_electron_affinity_eV": 4.84}, "film": {"formula": "BaAgP", "space_group": "P6_3/mmc", "lattice_lengths_A": [4.484, 4.484, 8.865], "face": "(10-12)", "cells_in_the_ending": 1, "outer_planes_before_relaxing": "AgP, Ba₂ at 0.5 Å, AgP at 1.0 Å, AgP at 2.9 Å", "on_the_relaxed_bare_face": "each element's outermost atom lies at a depth of 0.0 Å for Ag, 0.1 Å for P and 0.1 Å for Ba", "note": "The lattice lengths are the unstrained crystal's, and the bare levels the strained film's.", "hse06_gap_eV": 0.73, "r2scan_rvv10_gap_without_spin_orbit_coupling_eV": 0.39, "spin_orbit_coupling_included": true, "bare_ionisation_energy_eV": 3.17, "bare_electron_affinity_eV": 2.43}, "fit": "1 cell of BaAgP(10-12) on 2 of InAs(110), with [1-210] along [1-10], in 52.4 Å² and 92 atoms; the film is strained by +3.3% and −4.0% in the plane and +0.4% along its normal", "values": {"valence_offset_eV": 0.55, "conduction_offset_eV": 1.0, "work_of_separation_J_per_m2": 1.15, "shortest_distance_across_A": 2.55, "interface_dipole_eV": -1.41, "alignment": "a broken gap (type III), with the lower conduction edge in InAs and the higher valence edge in BaAgP"}, "standard_errors": {"valence_offset_eV": 0.2, "conduction_offset_eV": 0.2, "interface_dipole_eV": 0.2}, "definitions": {"valence_offset_eV": "The film's valence edge less the substrate's.", "conduction_offset_eV": "The film's conduction edge less the substrate's.", "work_of_separation_J_per_m2": "The energy to part the interface into two relaxed slabs, with the film still strained.", "shortest_distance_across_A": "The shortest distance between an atom of the substrate and one of the film.", "interface_dipole_eV": "How far joining raises the film's levels against the substrate's, from where a common vacuum level puts them.", "standard_errors": "Rough allowances for tied endings, a field in a slab, charge in r²SCAN's bands or a semimetal's gap on the k-mesh. They aren't statistical, and leave out the method's own error."}, "search": ["the learned potential PET-MAD, with D3's dispersion, relaxed 32 placings, and has a work of separation of 1.20 J/m² for this one", "InAs ends, before relaxing and in one cell of its face, in InAs, InAs at 2.2 Å", "BaAgP ends, before relaxing and in one cell of its face, in AgP, Ba₂ at 0.5 Å, AgP at 1.0 Å, AgP at 2.9 Å"], "other_endings": [], "bonding": "shortest distance across 2.55 Å (P–In, the film's atom first); contacts within 1.17 times their covalent radii and 0.7 Å of both atoms' shortest: P–In 1.9 per nm² at 2.55 Å, Ag–As 1.9 per nm² at 2.88 Å, Ag–In 1.9 per nm² at 2.93 Å, Ba–As 5.7 per nm² at 3.14–3.45 Å", "structure": {"cell_A": [[4.305, 0.0, 0.0], [0.0, 12.175, 0.0], [0.0, 0.0, 60.48]], "symbols": "In As In As In As In As In As In As In As In As In As In As In As In As In As In As In As In As In As In As In As In As In As In As Ag P Ba Ba Ag P Ag P Ba Ba Ag P Ag P Ba Ba Ag P Ag P Ba Ba Ag P Ag P Ba Ba Ag P Ag P Ba Ba Ag P Ag P Ba Ba Ag P Ag P Ba Ba Ag P", "substrate_atoms": 44, "positions_from_the_learned_potential_A": [[0.0, 0.43, 8.38], [2.16, 1.72, 7.65], [2.16, 3.03, 9.96], [0.01, 4.55, 10.08], [0.0, 0.02, 12.23], [2.16, 1.55, 12.17], [2.15, 3.04, 14.35], [0.0, 4.57, 14.35], [4.3, 6.09, 16.5], [2.15, 1.52, 16.5], [2.15, 3.04, 18.66], [4.3, 4.57, 18.66], [0.0, 0.0, 20.81], [2.15, 1.52, 20.81], [2.15, 3.04, 22.96], [0.0, 4.57, 22.96], [4.28, 12.17, 25.1], [2.13, 1.52, 25.1], [2.14, 3.12, 27.16], [4.29, 4.63, 27.32], [0.26, 0.15, 29.09], [2.43, 1.61, 29.3], [0.0, 6.52, 8.38], [2.16, 7.81, 7.65], [2.16, 9.12, 9.96], [0.01, 10.64, 10.08], [0.0, 6.11, 12.23], [2.16, 7.64, 12.17], [2.15, 9.13, 14.35], [0.0, 10.65, 14.35], [4.3, 12.18, 16.5], [2.15, 7.61, 16.5], [2.15, 9.13, 18.66], [4.3, 10.65, 18.66], [0.0, 6.09, 20.81], [2.15, 7.61, 20.81], [2.15, 9.13, 22.96], [0.0, 10.65, 22.96], [0.02, 6.09, 25.1], [2.18, 7.6, 25.12], [2.13, 9.04, 27.3], [4.3, 10.56, 27.22], [4.19, 6.18, 29.45], [2.04, 7.8, 29.6], [4.1, 0.14, 52.83], [1.94, 6.57, 52.81], [4.09, 8.86, 52.75], [1.94, 3.11, 52.49], [4.09, 5.58, 52.13], [1.94, 11.7, 52.08], [1.94, 9.83, 50.2], [4.09, 3.69, 50.21], [1.94, 6.4, 49.61], [4.09, 0.27, 49.57], [1.94, 2.87, 49.14], [4.09, 9.03, 49.14], [4.09, 7.27, 47.18], [1.94, 1.21, 47.2], [4.09, 3.79, 46.69], [1.94, 9.88, 46.69], [4.09, 0.3, 46.21], [1.94, 6.36, 46.19], [1.94, 4.63, 44.25], [4.09, 10.74, 44.26], [1.94, 1.14, 43.76], [4.09, 7.23, 43.76], [1.94, 9.83, 43.27], [4.09, 3.72, 43.26], [4.09, 1.99, 41.32], [1.94, 8.1, 41.33], [4.09, 10.67, 40.83], [1.94, 4.59, 40.83], [4.09, 7.19, 40.34], [1.94, 1.08, 40.33], [1.94, 11.52, 38.38], [4.09, 5.45, 38.4], [1.94, 8.03, 37.89], [4.09, 1.95, 37.89], [1.94, 4.55, 37.41], [4.09, 10.61, 37.39], [4.1, 8.93, 35.42], [1.93, 2.82, 35.49], [4.09, 5.49, 34.99], [1.94, 11.48, 34.94], [4.08, 1.93, 34.48], [1.95, 8.08, 34.44], [1.94, 6.4, 32.51], [4.09, 0.0, 32.66], [1.89, 2.99, 32.09], [4.13, 8.96, 31.93], [1.93, 11.96, 31.41], [4.09, 5.27, 31.86]], "relaxed_positions_A": [[0.0, 0.43, 8.38], [2.16, 1.72, 7.65], [2.16, 3.03, 9.96], [0.01, 4.55, 10.08], [0.0, 0.02, 12.23], [2.16, 1.55, 12.17], [2.15, 3.04, 14.35], [0.0, 4.57, 14.35], [4.3, 6.09, 16.5], [2.15, 1.52, 16.5], [2.15, 3.04, 18.66], [4.3, 4.57, 18.66], [0.0, 0.0, 20.81], [2.15, 1.52, 20.81], [2.15, 3.04, 22.96], [0.0, 4.57, 22.96], [4.28, 12.15, 25.13], [2.13, 1.5, 25.07], [2.13, 3.11, 27.14], [4.28, 4.62, 27.3], [0.17, 0.19, 29.16], [2.34, 1.64, 29.31], [0.0, 6.52, 8.38], [2.16, 7.81, 7.65], [2.16, 9.12, 9.96], [0.01, 10.64, 10.08], [0.0, 6.11, 12.23], [2.16, 7.64, 12.17], [2.15, 9.13, 14.35], [0.0, 10.65, 14.35], [4.3, 12.18, 16.5], [2.15, 7.61, 16.5], [2.15, 9.13, 18.66], [4.3, 10.65, 18.66], [0.0, 6.09, 20.81], [2.15, 7.61, 20.81], [2.15, 9.13, 22.96], [0.0, 10.65, 22.96], [0.01, 6.1, 25.11], [2.17, 7.62, 25.12], [2.14, 9.05, 27.34], [4.3, 10.58, 27.26], [4.19, 6.14, 29.48], [2.04, 7.77, 29.6], [4.12, 0.11, 52.87], [1.96, 6.54, 52.84], [4.12, 8.84, 52.79], [1.96, 3.08, 52.53], [4.12, 5.55, 52.17], [1.97, 11.67, 52.12], [1.97, 9.8, 50.23], [4.12, 3.66, 50.24], [1.96, 6.37, 49.65], [4.12, 0.25, 49.61], [1.97, 2.85, 49.17], [4.12, 9.0, 49.18], [4.12, 7.25, 47.22], [1.96, 1.18, 47.23], [4.12, 3.76, 46.73], [1.96, 9.85, 46.73], [4.12, 0.27, 46.24], [1.96, 6.34, 46.23], [1.96, 4.6, 44.28], [4.12, 10.71, 44.3], [1.96, 1.12, 43.79], [4.12, 7.2, 43.79], [1.96, 9.81, 43.31], [4.12, 3.69, 43.29], [4.12, 1.96, 41.35], [1.96, 8.07, 41.36], [4.12, 10.65, 40.86], [1.96, 4.56, 40.86], [4.12, 7.16, 40.37], [1.96, 1.05, 40.36], [1.96, 11.49, 38.42], [4.12, 5.43, 38.43], [1.96, 8.0, 37.93], [4.12, 1.92, 37.93], [1.96, 4.52, 37.44], [4.12, 10.58, 37.43], [4.12, 8.92, 35.46], [1.96, 2.77, 35.49], [4.11, 5.47, 35.02], [1.96, 11.46, 34.97], [4.11, 1.92, 34.49], [1.97, 8.06, 34.49], [1.97, 6.38, 32.57], [4.09, -0.03, 32.63], [1.93, 3.0, 32.11], [4.14, 8.9, 32.0], [1.93, 11.94, 31.45], [4.11, 5.27, 31.88]], "largest_force_eV_per_A": 0.02}, "notes_on_the_results": {"warnings": ["r²SCAN all but closes InAs's gap, so its edges are less sure.", "In r²SCAN's narrower gaps the two crystals' bands overlap, so charge that passes between them may make the offsets too small."]}, "run_times": ["structure search with the learned potential PET-MAD and D3 (92 atoms): 108 s on 16 vCPUs (Intel Xeon).", "r²SCAN+rVV10 potentials and edges of a bulk crystal in our DFT code, 2 runs (2 to 6 atoms): 4 to 8 s each on 16 vCPUs (AMD EPYC).", "HSE06 band edges of a bulk crystal in our DFT code, 2 runs (2 to 6 atoms): 6 to 8 s each on 16 vCPUs (AMD EPYC).", "r²SCAN+rVV10 relaxation of a slab in our DFT code, 3 runs (44 to 92 atoms): 63 to 263 s each on 16 vCPUs (Intel Xeon).", "r²SCAN+rVV10 single point of a slab in our DFT code, 3 runs (44 to 92 atoms): 28 to 86 s each on 16 vCPUs (AMD EPYC, Intel Xeon)."]}